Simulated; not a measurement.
{"material": "Fm-3m MnO(100) on P-4m2 InGaAs₂(100) [zincblende (110)]", "family": "junctions of semiconductors and insulators", "design": {"substrate": "InGaAs2", "film": "MnO", "fit": 1}, "method": "One abrupt interface between two stoichiometric slabs in vacuum, at 0 K, with the film strained to the substrate. Indices are on the axes of each space group's standard setting. Each crystal was relaxed beforehand in r²SCAN+rVV10 in VASP. The learned potential PET-MAD ranked its faces and endings, and with D3 chose the arrangement, and but for magnetic metals and some other magnets set the film's thinning and inner displacements and each slab's far face, which DFT holds as they are. r²SCAN+rVV10 in our DFT code (PAW, 480 eV, dipole correction) relaxed up to 6 Å on each side of the interface, and the same atoms of each slab alone, for up to three pairs of endings. The values are those of the pair with the highest work of separation less the cost of its two cuts, which is the potential's less what the bare slabs gain in DFT. Band edges are those of the unstrained bulk crystals in HSE06, plus any spin–orbit shift from r²SCAN in VASP, lined up by the atoms' potentials in each slab's middle, and followed to the interface along any field there.", "check_against_measurements": {"summary": "The valence offsets were compared with published measurements on 103 pairs, whatever face was measured, and the conduction offsets on 40, many of them derived from measured gaps. They were 0.91 and 0.93 eV off (root mean square). Half of the valence offsets were within 0.38 eV, but 19 missed by over 1 eV, and the worst by 3.9 eV. Sorted afterwards, those with a face that is said to be made neutral by a partly filled plane, or with a warning of a field, did no better than predicting no change, and those with a gap of over 6 eV were about 1.2 eV off. The work and the dipole are unchecked. About a fifth of the library was added after this comparison: most of its magnets, ordered alloys and semimetals, every crystal of over 24 atoms, and those with Pr, Nd or a noble gas.", "properties": {"valence offset": {"bar": "missed, with a mean error in a change of 0.92 eV, against a bar of 0.35 and 1.76 for predicting no change", "least_change_taken_as_resolved": "0.95 eV"}, "conduction offset": {"bar": "missed, with a mean error in a change of 0.70 eV, against a bar of 0.35 and 1.42 for predicting no change", "least_change_taken_as_resolved": "0.95 eV"}}}, "known_limit": "Our DFT code often warns that a k-mesh, which is shifted off Γ, lacks the crystal's symmetry. For 107 bulk crystals with that warning, the HSE06 gaps were within 0.1 eV of VASP's. Its effect on the slabs is untested.", "warnings": ["HSE06 can miss a magnet's gap by over 1 eV. It makes those of iron(III)'s and chromium(III)'s oxides too wide, and those of manganese(II)'s compounds too narrow.", "Under this face, InGaAs₂'s ordered cell has planes with unlike shares of In and Ga, where a random alloy's are alike. So its bare levels and the values belong to this ordering and ending, and needn't be the alloy's.", "InGaAs₂ is a small ordered cell, which stands for a crystal whose mixed atoms are usually disordered. Its gap and band edges may differ from a random one's by a few tenths of an eV.", "Nothing tests how far the two crystals would react in time, or whether this interface could be grown. Other faces, endings or oxygen contents can give very different values."], "caution": "Some of these results are doubtful; see the notes after them.", "substrate": {"formula": "InGaAs2", "space_group": "P-4m2", "lattice_lengths_A": [4.129, 4.129, 5.929], "face": "(100)", "cells_in_the_ending": 1, "outer_planes_before_relaxing": "InAs, GaAs at 2.1 Å", "on_the_relaxed_bare_face": "each element's outermost atom lies at a depth of 0.0 Å for As, 0.6 Å for In and 2.2 Å for Ga", "hse06_gap_eV": 0.56, "r2scan_rvv10_gap_without_spin_orbit_coupling_eV": 0.33, "spin_orbit_coupling_included": true, "bare_ionisation_energy_eV": 4.94, "bare_electron_affinity_eV": 4.38}, "film": {"formula": "MnO", "space_group": "Fm-3m", "lattice_lengths_A": [4.399, 4.399, 4.399], "face": "(100)", "cells_in_the_ending": 1, "outer_planes_before_relaxing": "Mn₂O₂, Mn₂O₂ at 2.2 Å", "on_the_relaxed_bare_face": "each element's outermost atom lies at a depth of 0.0 Å for O and 0.0 Å for Mn", "space_group_note": "The group is that without the spins. The cell was relaxed in a magnetic order of lower symmetry.", "note": "The lattice lengths are the unstrained crystal's, and the bare levels the strained film's.", "hse06_gap_eV": 3.01, "r2scan_rvv10_gap_without_spin_orbit_coupling_eV": 1.68, "spin_orbit_coupling_included": false, "bare_ionisation_energy_eV": 5.05, "bare_electron_affinity_eV": 2.04}, "fit": "4 cells of MnO(100) on 3 of InGaAs₂(100), with [01-1] along [001], in 73.4 Å² and 216 atoms; the film is strained by −1.4% and −3.7% in the plane and +2.8% along its normal", "values": {"valence_offset_eV": -0.44, "conduction_offset_eV": 2.01, "work_of_separation_J_per_m2": 0.54, "shortest_distance_across_A": 2.78, "interface_dipole_eV": -0.33, "alignment": "straddling (type I), with the lower conduction edge in InGaAs₂ and the higher valence edge in InGaAs₂"}, "standard_errors": {"work_of_separation_J_per_m2": 0.04, "valence_offset_eV": 0.21, "conduction_offset_eV": 0.21, "interface_dipole_eV": 0.2, "shortest_distance_across_A": 0.02}, "definitions": {"valence_offset_eV": "The film's valence edge less the substrate's.", "conduction_offset_eV": "The film's conduction edge less the substrate's.", "work_of_separation_J_per_m2": "The energy to part the interface into two relaxed slabs, with the film still strained.", "shortest_distance_across_A": "The shortest distance between an atom of the substrate and one of the film.", "interface_dipole_eV": "How far joining raises the film's levels against the substrate's, from where a common vacuum level puts them.", "standard_errors": "Rough allowances for tied endings, a field in a slab, charge in r²SCAN's bands or a semimetal's gap on the k-mesh. They aren't statistical, and leave out the method's own error."}, "search": ["the learned potential PET-MAD, with D3's dispersion, relaxed 32 placings of 2 pairs of endings, and has a work of separation of 0.38 J/m² for this one", "InGaAs₂ ends, before relaxing and in one cell of its face, in InAs, GaAs at 2.1 Å", "MnO ends, before relaxing and in one cell of its face, in Mn₂O₂, Mn₂O₂ at 2.2 Å", "InGaAs₂'s indices are on its ordered cell's axes, and its (100) is the (110) face of its parent zincblende", "the potential has no spin, and was given Mg in place of Mn", "in the search, magnetic MnO kept its bulk's structure throughout"], "other_endings": ["in the same DFT with InGaAs₂ ending in GaAs, InAs at 2.1 Å, which ranks 0.09 J/m² behind: valence offset −0.28 eV, conduction offset +2.17 eV, dipole −0.41 eV and work of separation 0.45 J/m², with a bare ionisation energy of 5.18 eV for InGaAs₂ and Mn–As nearest across (its joined cell's furthest atom, of Ga, moved 0.56 Å; less sure, for charge in r²SCAN's own bands)", "another pair of endings ties with the first, in this ranking or in the potential's alone, so its values could have come first"], "bonding": "shortest distance across 2.78 Å (Mn–As, the film's atom first); contacts within 1.17 times their covalent radii and 0.7 Å of both atoms' shortest: Mn–As 2.7 per nm² at 2.78–2.85 Å", "magnetism": ["bulk MnO is antiferromagnetic, with 4.4 µB on Mn, which came lowest from 3 collinear starts in VASP's r²SCAN before it was relaxed, by 50 meV for each magnetic atom; longer and non-collinear orders weren't tried, and the real crystal's may differ", "in our DFT code's spheres, which differ from VASP's, its magnetic atoms nearest the interface have 4.0 to 4.1 µB on Mn, against 4.1 µB on Mn at the bare face; inside the slab they have 4.1 µB on Mn", "MnO's cells are counted as magnetic ones, and its slab's moments needn't cancel", "with spins started as in the bulk, the joined cell has 0.0 µB, and its parts 0.0"], "moments_of_the_structures_atoms_bohr_magnetons": [0.0, 0.0, 0.0, 0.0, 0.0, 0.0, 0.0, 0.0, 0.0, -0.0, -0.0, 0.0, 0.0, -0.0, -0.0, 0.0, 0.0, -0.0, -0.0, 0.0, 0.01, -0.0, 0.0, -0.0, 0.0, 0.0, 0.0, 0.0, 0.0, 0.0, 0.0, 0.0, 0.0, -0.0, -0.0, 0.0, 0.0, -0.0, -0.0, 0.0, 0.0, -0.0, -0.0, 0.0, 0.0, -0.0, 0.0, -0.0, 0.0, 0.0, 0.0, 0.0, 0.0, 0.0, 0.0, 0.0, 0.0, -0.0, -0.0, 0.0, 0.0, -0.0, -0.0, 0.0, 0.0, -0.0, -0.0, 0.0, 0.01, -0.0, 0.0, -0.0, 4.09, 0.04, -4.09, -0.04, 4.09, -0.01, -4.09, 0.01, 4.09, 0.0, -4.09, -0.0, 4.09, -0.0, -4.09, 0.0, 4.09, 0.0, -4.09, 0.0, 4.09, -0.0, -4.09, 0.0, 4.09, -0.0, -4.09, 0.0, 4.07, 0.0, -4.07, -0.01, 4.09, -0.03, -4.0, 0.03, 4.09, 0.04, -4.09, -0.04, 4.09, -0.01, -4.09, 0.01, 4.09, 0.0, -4.09, -0.0, 4.09, -0.0, -4.09, 0.0, 4.09, 0.0, -4.09, 0.0, 4.09, -0.0, -4.09, -0.0, 4.09, -0.0, -4.09, -0.0, 4.07, -0.0, -4.07, -0.01, 4.09, -0.03, -4.05, 0.03, 4.09, 0.04, -4.09, -0.04, 4.09, -0.01, -4.09, 0.01, 4.09, 0.0, -4.09, -0.0, 4.09, -0.0, -4.09, 0.0, 4.09, -0.0, -4.09, 0.0, 4.09, -0.0, -4.09, -0.0, 4.09, -0.0, -4.09, 0.0, 4.08, -0.0, -4.08, -0.01, 4.09, -0.04, -4.03, 0.03, 4.09, 0.04, -4.09, -0.04, 4.09, -0.01, -4.09, 0.01, 4.09, 0.0, -4.09, -0.0, 4.09, -0.0, -4.09, 0.0, 4.09, -0.0, -4.09, 0.0, 4.09, -0.0, -4.09, 0.0, 4.09, -0.0, -4.1, 0.0, 4.08, 0.01, -4.08, -0.01, 4.08, -0.04, -3.98, 0.03], "structure": {"cell_A": [[0.0, 5.929, 0.0], [-12.386, 0.0, 0.0], [0.0, 0.0, 57.6]], "symbols": "Ga As In As Ga As In As Ga As In As Ga As In As Ga As In As Ga As In As Ga As In As Ga As In As Ga As In As Ga As In As Ga As In As Ga As In As Ga As In As Ga As In As Ga As In As Ga As In As Ga As In As Ga As In As Mn O Mn O Mn O Mn O Mn O Mn O Mn O Mn O Mn O Mn O Mn O Mn O Mn O Mn O Mn O Mn O Mn O Mn O Mn O Mn O Mn O Mn O Mn O Mn O Mn O Mn O Mn O Mn O Mn O Mn O Mn O Mn O Mn O Mn O Mn O Mn O Mn O Mn O Mn O Mn O Mn O Mn O Mn O Mn O Mn O Mn O Mn O Mn O Mn O Mn O Mn O Mn O Mn O Mn O Mn O Mn O Mn O Mn O Mn O Mn O Mn O Mn O Mn O Mn O Mn O Mn O Mn O Mn O Mn O Mn O Mn O Mn O", "substrate_atoms": 72, "positions_from_the_learned_potential_A": [[-6.2, 2.57, 7.49], [-8.26, 1.47, 6.72], [-8.26, 0.03, 8.96], [-6.19, 4.35, 9.15], [-6.19, 2.94, 11.19], [-8.26, 1.56, 11.13], [-8.26, 0.0, 13.23], [-6.19, 4.33, 13.23], [-6.19, 2.96, 15.29], [-8.26, 1.6, 15.29], [-8.26, 0.0, 17.36], [-6.19, 4.33, 17.36], [-6.19, 2.96, 19.42], [-8.26, 1.6, 19.42], [-8.26, 0.0, 21.48], [-6.19, 4.33, 21.48], [-6.19, 2.96, 23.55], [-8.26, 1.6, 23.55], [-8.25, 5.92, 25.6], [-6.19, 4.32, 25.62], [-6.19, 2.98, 27.7], [-8.25, 1.61, 27.69], [-8.24, 5.57, 29.35], [-6.18, 4.13, 29.87], [-2.07, 2.57, 7.49], [-4.13, 1.47, 6.72], [-4.13, 0.03, 8.96], [-2.07, 4.35, 9.15], [-2.06, 2.94, 11.19], [-4.13, 1.56, 11.13], [-4.13, 0.0, 13.23], [-2.06, 4.33, 13.23], [-2.06, 2.96, 15.29], [-4.13, 1.6, 15.29], [-4.13, 0.0, 17.36], [-2.06, 4.33, 17.36], [-2.06, 2.96, 19.42], [-4.13, 1.6, 19.42], [-4.13, 0.0, 21.48], [-2.06, 4.33, 21.48], [-2.06, 2.96, 23.55], [-4.13, 1.6, 23.55], [-4.12, 0.0, 25.6], [-2.06, 4.33, 25.62], [-2.06, 3.01, 27.71], [-4.12, 1.63, 27.69], [-4.13, 5.57, 29.32], [-2.06, 4.15, 29.91], [-10.33, 2.57, 7.49], [-0.0, 1.47, 6.72], [-12.39, 0.03, 8.96], [-10.32, 4.35, 9.15], [-10.32, 2.94, 11.19], [-12.38, 1.56, 11.13], [0.0, 0.0, 13.23], [-10.32, 4.33, 13.23], [-10.32, 2.96, 15.29], [0.0, 1.6, 15.29], [0.0, 0.0, 17.36], [-10.32, 4.33, 17.36], [-10.32, 2.96, 19.42], [0.0, 1.6, 19.42], [0.0, 0.0, 21.48], [-10.32, 4.33, 21.48], [-10.32, 2.96, 23.55], [0.0, 1.6, 23.55], [-12.38, 0.01, 25.61], [-10.32, 4.32, 25.62], [-10.29, 2.99, 27.7], [-12.38, 1.64, 27.7], [-12.37, 5.57, 29.32], [-10.3, 4.14, 29.88], [-3.38, 3.46, 50.88], [-4.93, 4.94, 50.88], [-3.38, 0.49, 50.88], [-4.93, 1.97, 50.88], [-4.93, 5.0, 48.62], [-3.38, 0.55, 48.62], [-4.93, 2.04, 48.62], [-3.38, 3.52, 48.62], [-3.38, 0.61, 46.36], [-4.93, 2.1, 46.36], [-3.38, 3.58, 46.36], [-4.93, 5.06, 46.36], [-4.93, 2.16, 44.1], [-3.38, 3.64, 44.1], [-4.93, 5.12, 44.1], [-3.38, 0.67, 44.1], [-3.38, 3.7, 41.84], [-4.93, 5.18, 41.84], [-3.38, 0.73, 41.84], [-4.93, 2.22, 41.84], [-4.93, 5.24, 39.58], [-3.38, 0.79, 39.58], [-4.93, 2.28, 39.58], [-3.38, 3.76, 39.58], [-3.38, 0.86, 37.32], [-4.93, 2.34, 37.32], [-3.38, 3.82, 37.32], [-4.93, 5.3, 37.32], [-4.93, 2.4, 35.06], [-3.38, 3.88, 35.06], [-4.93, 5.36, 35.06], [-3.38, 0.92, 35.06], [-3.38, 3.94, 32.8], [-4.93, 5.42, 32.8], [-3.38, 0.98, 32.8], [-4.93, 2.46, 32.8], [-6.47, 3.46, 50.88], [-8.02, 4.94, 50.88], [-6.47, 0.49, 50.88], [-8.02, 1.97, 50.88], [-8.02, 5.0, 48.62], [-6.47, 0.55, 48.62], [-8.02, 2.04, 48.62], [-6.47, 3.52, 48.62], [-6.47, 0.61, 46.36], [-8.02, 2.1, 46.36], [-6.47, 3.58, 46.36], [-8.02, 5.06, 46.36], [-8.02, 2.16, 44.1], [-6.47, 3.64, 44.1], [-8.02, 5.12, 44.1], [-6.47, 0.67, 44.1], [-6.47, 3.7, 41.84], [-8.02, 5.18, 41.84], [-6.47, 0.73, 41.84], [-8.02, 2.22, 41.84], [-8.02, 5.24, 39.58], [-6.47, 0.79, 39.58], [-8.02, 2.28, 39.58], [-6.47, 3.76, 39.58], [-6.47, 0.86, 37.32], [-8.02, 2.34, 37.32], [-6.47, 3.82, 37.32], [-8.02, 5.3, 37.32], [-8.02, 2.4, 35.06], [-6.47, 3.88, 35.06], [-8.02, 5.36, 35.06], [-6.47, 0.92, 35.06], [-6.47, 3.94, 32.8], [-8.02, 5.42, 32.8], [-6.47, 0.98, 32.8], [-8.02, 2.46, 32.8], [-9.57, 3.46, 50.88], [-11.12, 4.94, 50.88], [-9.57, 0.49, 50.88], [-11.12, 1.97, 50.88], [-11.12, 5.0, 48.62], [-9.57, 0.55, 48.62], [-11.12, 2.04, 48.62], [-9.57, 3.52, 48.62], [-9.57, 0.61, 46.36], [-11.12, 2.1, 46.36], [-9.57, 3.58, 46.36], [-11.12, 5.06, 46.36], [-11.12, 2.16, 44.1], [-9.57, 3.64, 44.1], [-11.12, 5.12, 44.1], [-9.57, 0.67, 44.1], [-9.57, 3.7, 41.84], [-11.12, 5.18, 41.84], [-9.57, 0.73, 41.84], [-11.12, 2.22, 41.84], [-11.12, 5.24, 39.58], [-9.57, 0.79, 39.58], [-11.12, 2.28, 39.58], [-9.57, 3.76, 39.58], [-9.57, 0.86, 37.32], [-11.12, 2.34, 37.32], [-9.57, 3.82, 37.32], [-11.12, 5.3, 37.32], [-11.12, 2.4, 35.06], [-9.57, 3.88, 35.06], [-11.12, 5.36, 35.06], [-9.57, 0.92, 35.06], [-9.57, 3.94, 32.8], [-11.12, 5.42, 32.8], [-9.57, 0.98, 32.8], [-11.12, 2.46, 32.8], [-0.28, 3.46, 50.88], [-1.83, 4.94, 50.88], [-0.28, 0.49, 50.88], [-1.83, 1.97, 50.88], [-1.83, 5.0, 48.62], [-0.28, 0.55, 48.62], [-1.83, 2.04, 48.62], [-0.28, 3.52, 48.62], [-0.28, 0.61, 46.36], [-1.83, 2.1, 46.36], [-0.28, 3.58, 46.36], [-1.83, 5.06, 46.36], [-1.83, 2.16, 44.1], [-0.28, 3.64, 44.1], [-1.83, 5.12, 44.1], [-0.28, 0.67, 44.1], [-0.28, 3.7, 41.84], [-1.83, 5.18, 41.84], [-0.28, 0.73, 41.84], [-1.83, 2.22, 41.84], [-1.83, 5.24, 39.58], [-0.28, 0.79, 39.58], [-1.83, 2.28, 39.58], [-0.28, 3.76, 39.58], [-0.28, 0.86, 37.32], [-1.83, 2.34, 37.32], [-0.28, 3.82, 37.32], [-1.83, 5.3, 37.32], [-1.83, 2.4, 35.06], [-0.28, 3.88, 35.06], [-1.83, 5.36, 35.06], [-0.28, 0.92, 35.06], [-0.28, 3.94, 32.8], [-1.83, 5.42, 32.8], [-0.28, 0.98, 32.8], [-1.83, 2.46, 32.8]], "relaxed_positions_A": [[-6.2, 2.57, 7.49], [-8.26, 1.47, 6.72], [-8.26, 0.03, 8.96], [-6.19, 4.35, 9.15], [-6.19, 2.94, 11.19], [-8.26, 1.56, 11.13], [-8.26, 0.0, 13.23], [-6.19, 4.33, 13.23], [-6.19, 2.96, 15.29], [-8.26, 1.6, 15.29], [-8.26, 0.0, 17.36], [-6.19, 4.33, 17.36], [-6.19, 2.96, 19.42], [-8.26, 1.6, 19.42], [-8.26, 0.0, 21.48], [-6.19, 4.33, 21.48], [-6.19, 2.96, 23.55], [-8.26, 1.6, 23.55], [-8.26, 5.93, 25.63], [-6.19, 4.32, 25.62], [-6.2, 2.98, 27.71], [-8.25, 1.59, 27.75], [-8.24, 5.62, 29.54], [-6.18, 4.12, 29.89], [-2.07, 2.57, 7.49], [-4.13, 1.47, 6.72], [-4.13, 0.03, 8.96], [-2.07, 4.35, 9.15], [-2.06, 2.94, 11.19], [-4.13, 1.56, 11.13], [-4.13, 0.0, 13.23], [-2.06, 4.33, 13.23], [-2.06, 2.96, 15.29], [-4.13, 1.6, 15.29], [-4.13, 0.0, 17.36], [-2.06, 4.33, 17.36], [-2.06, 2.96, 19.42], [-4.13, 1.6, 19.42], [-4.13, 0.0, 21.48], [-2.06, 4.33, 21.48], [-2.06, 2.96, 23.55], [-4.13, 1.6, 23.55], [-4.12, 0.0, 25.63], [-2.06, 4.32, 25.62], [-2.07, 3.01, 27.75], [-4.12, 1.62, 27.73], [-4.13, 5.63, 29.49], [-2.06, 4.14, 29.95], [-10.33, 2.57, 7.49], [-0.0, 1.47, 6.72], [-12.39, 0.03, 8.96], [-10.32, 4.35, 9.15], [-10.32, 2.94, 11.19], [-12.38, 1.56, 11.13], [0.0, 0.0, 13.23], [-10.32, 4.33, 13.23], [-10.32, 2.96, 15.29], [0.0, 1.6, 15.29], [0.0, 0.0, 17.36], [-10.32, 4.33, 17.36], [-10.32, 2.96, 19.42], [0.0, 1.6, 19.42], [0.0, 0.0, 21.48], [-10.32, 4.33, 21.48], [-10.32, 2.96, 23.55], [0.0, 1.6, 23.55], [-12.38, 0.01, 25.64], [-10.32, 4.31, 25.62], [-10.29, 2.99, 27.73], [-12.38, 1.63, 27.74], [-12.38, 5.63, 29.49], [-10.31, 4.13, 29.92], [-3.38, 3.45, 50.84], [-4.92, 4.93, 50.84], [-3.38, 0.49, 50.84], [-4.92, 1.97, 50.84], [-4.92, 4.99, 48.58], [-3.38, 0.55, 48.58], [-4.92, 2.03, 48.58], [-3.38, 3.51, 48.58], [-3.38, 0.61, 46.32], [-4.92, 2.09, 46.32], [-3.38, 3.57, 46.32], [-4.92, 5.05, 46.32], [-4.92, 2.15, 44.06], [-3.38, 3.63, 44.06], [-4.92, 5.11, 44.06], [-3.38, 0.67, 44.06], [-3.38, 3.69, 41.8], [-4.92, 5.17, 41.8], [-3.38, 0.73, 41.8], [-4.92, 2.21, 41.8], [-4.92, 5.24, 39.54], [-3.38, 0.79, 39.54], [-4.92, 2.27, 39.54], [-3.38, 3.75, 39.54], [-3.38, 0.85, 37.28], [-4.93, 2.33, 37.28], [-3.38, 3.82, 37.28], [-4.93, 5.3, 37.27], [-4.93, 2.41, 34.99], [-3.39, 3.88, 35.02], [-4.93, 5.35, 35.0], [-3.39, 0.92, 35.03], [-3.35, 3.94, 32.71], [-4.89, 5.44, 32.75], [-3.36, 0.99, 32.82], [-4.9, 2.44, 32.8], [-6.47, 3.45, 50.84], [-8.02, 4.93, 50.84], [-6.47, 0.49, 50.84], [-8.02, 1.97, 50.84], [-8.02, 4.99, 48.58], [-6.47, 0.55, 48.58], [-8.02, 2.03, 48.58], [-6.47, 3.51, 48.58], [-6.47, 0.61, 46.32], [-8.02, 2.09, 46.32], [-6.47, 3.57, 46.32], [-8.02, 5.05, 46.32], [-8.02, 2.15, 44.06], [-6.47, 3.63, 44.06], [-8.02, 5.11, 44.06], [-6.47, 0.67, 44.06], [-6.47, 3.69, 41.8], [-8.02, 5.17, 41.8], [-6.47, 0.73, 41.8], [-8.02, 2.21, 41.8], [-8.02, 5.24, 39.54], [-6.47, 0.79, 39.54], [-8.02, 2.27, 39.54], [-6.47, 3.75, 39.54], [-6.48, 0.86, 37.26], [-8.02, 2.34, 37.27], [-6.48, 3.82, 37.27], [-8.02, 5.3, 37.26], [-8.02, 2.41, 34.97], [-6.48, 3.89, 34.97], [-8.02, 5.35, 34.99], [-6.48, 0.91, 34.99], [-6.46, 3.94, 32.65], [-8.03, 5.45, 32.67], [-6.47, 1.0, 32.76], [-8.03, 2.45, 32.77], [-9.57, 3.45, 50.84], [-11.12, 4.93, 50.84], [-9.57, 0.49, 50.84], [-11.12, 1.97, 50.84], [-11.12, 4.99, 48.58], [-9.57, 0.55, 48.58], [-11.12, 2.03, 48.58], [-9.57, 3.51, 48.58], [-9.57, 0.61, 46.32], [-11.12, 2.09, 46.32], [-9.57, 3.57, 46.32], [-11.12, 5.05, 46.32], [-11.12, 2.15, 44.06], [-9.57, 3.63, 44.06], [-11.12, 5.11, 44.06], [-9.57, 0.67, 44.06], [-9.57, 3.69, 41.8], [-11.12, 5.17, 41.8], [-9.57, 0.73, 41.8], [-11.12, 2.21, 41.8], [-11.12, 5.24, 39.54], [-9.57, 0.79, 39.54], [-11.12, 2.27, 39.54], [-9.57, 3.75, 39.54], [-9.56, 0.86, 37.27], [-11.11, 2.33, 37.28], [-9.56, 3.82, 37.28], [-11.11, 5.3, 37.28], [-11.11, 2.41, 35.01], [-9.56, 3.89, 34.99], [-11.11, 5.35, 35.02], [-9.55, 0.91, 35.0], [-9.59, 3.94, 32.66], [-11.14, 5.44, 32.82], [-9.58, 1.0, 32.79], [-11.14, 2.44, 32.83], [-0.28, 3.45, 50.84], [-1.83, 4.93, 50.84], [-0.28, 0.49, 50.84], [-1.83, 1.97, 50.84], [-1.83, 4.99, 48.58], [-0.28, 0.55, 48.58], [-1.83, 2.03, 48.58], [-0.28, 3.51, 48.58], [-0.28, 0.61, 46.32], [-1.83, 2.09, 46.32], [-0.28, 3.57, 46.32], [-1.83, 5.05, 46.32], [-1.83, 2.15, 44.06], [-0.28, 3.63, 44.06], [-1.83, 5.11, 44.06], [-0.28, 0.67, 44.06], [-0.28, 3.69, 41.8], [-1.83, 5.17, 41.8], [-0.28, 0.73, 41.8], [-1.83, 2.21, 41.8], [-1.83, 5.24, 39.54], [-0.28, 0.79, 39.54], [-1.83, 2.27, 39.54], [-0.28, 3.75, 39.54], [-0.28, 0.85, 37.28], [-1.83, 2.33, 37.29], [-0.28, 3.82, 37.28], [-1.83, 5.3, 37.29], [-1.83, 2.41, 35.03], [-0.28, 3.88, 35.04], [-1.83, 5.35, 35.04], [-0.27, 0.92, 35.04], [-0.29, 3.94, 32.77], [-1.82, 5.43, 32.86], [-0.29, 0.98, 32.84], [-1.82, 2.43, 32.86]], "largest_force_eV_per_A": 0.055}, "notes_on_the_results": {"warnings": ["In r²SCAN's narrower gaps the two crystals' bands overlap, so charge that passes between them may make the offsets too small."]}, "run_times": ["structure search with the learned potential PET-MAD and D3 (216 atoms): 392 s on 16 vCPUs (AMD EPYC).", "r²SCAN+rVV10 potentials and edges of a bulk crystal in our DFT code, 2 runs (4 atoms): 5 to 6 s each on 16 vCPUs (AMD EPYC).", "HSE06 band edges of a bulk crystal in our DFT code, 2 runs (4 atoms): 7 to 9 s each on 16 vCPUs (AMD EPYC).", "r²SCAN+rVV10 relaxation of a slab in our DFT code, 2 runs (216 atoms): 2,468 to 3,312 s each on 60 vCPUs (Intel Xeon).", "r²SCAN+rVV10 single point of a slab in our DFT code, 2 runs (216 atoms): 655 to 823 s each on 60 vCPUs (Intel Xeon).", "r²SCAN+rVV10 relaxation of a slab in our DFT code, 3 runs (72 to 144 atoms): 72 to 185 s each on 16 vCPUs (AMD EPYC, Intel Xeon).", "r²SCAN+rVV10 single point of a slab in our DFT code, 3 runs (72 to 144 atoms): 72 to 300 s each on 16 vCPUs (Intel Xeon)."]}